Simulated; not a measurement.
{"property": "wetting of a surface by a metal: the energies of its first pseudomorphic layers", "metal": "Os", "substrate": "V(100)", "series": ["Whole layers on V(100), by the metal", "Whole layers of Os, by the substrate"], "slab": "The slab was cut from the bulk crystal, and its lowest 2 atoms are held. Its cell has 10 atoms.", "method": "Plane-wave PAW DFT in our DFT code, with a dipole correction, a 16×16 k-mesh shifted off Γ and 0.15 eV of Gaussian smearing, from which the energies are extrapolated to none. r²SCAN+rVV10 (cutoff 570 eV) chose the structures. PBEsol (420 eV), rev-vdW-DF2 (420 eV) and RPBE (420 eV) relaxed those again wherever they give a value, with no wider search. Each of these has its own lattice constant. r²SCAN+rVV10 in VASP (600 eV) gives single points on r²SCAN+rVV10's structures, for which two starts of the spins were tried. In our DFT code each final energy had a search for lower electronic states with collinear spins, which doesn't try every magnetic order. There is no spin–orbit, zero-point or thermal term, and no vibrations were calculated. The free atom is in each method's lowest state, which needn't be the real atom's.", "search": "Each layer has one atom in the face's smallest cell. It was relaxed from each deep hollow of the best stack so far. Each method then relaxed the best again from a shifted start with no symmetry, while the other places may be saddles. The buried layer began as the first, with its atom and the substrate's top one swapped. The face's smallest cell allows nothing with a longer period, such as a slightly denser or looser layer, a dislocation, a ripple, or an alloy or antiferromagnetic order within a layer, any of which could lie lower. The clean face is unreconstructed too, which favours wetting where the real one reconstructs.", "definitions": "A layer's energy is the best stack's with it less the best without it, for each atom, over the unstrained bulk metal. If the first is negative, a whole layer is lower than large islands on this bare surface, so the metal wets it in equilibrium. If it's positive, this pseudomorphic layer alone doesn't wet.", "known_errors": "This method missed our own mark against measurements. In r²SCAN+rVV10 the first layer's sign gave the observed growth in 29 of 35 pairs, and wrongly said 'wets' in 1 and 'does not wet' in 5, while guessing that metals alone are wetted gets 29. Most of the latter misses are cobalt's. Real growth needn't be in equilibrium, and no nitride or carbide was among those pairs. On twelve of their own faces, metals' layers, which should be zero, were within 0.04 eV of it (about 1% of their cohesive energies). The smallest cell can hold a layer that isn't stable. Growing a stack layer by layer can miss a lower one. ", "doubts": ["Some of these results are doubtful; see the notes after them."], "layers'_energies_over_the_bulk_metal_eV": {"layer 1": {"r²SCAN+rVV10": -0.37, "PBEsol": -0.29, "rev-vdW-DF2": -0.37, "RPBE": -0.37}, "layer 2": {"r²SCAN+rVV10": 1.14, "PBEsol": 1.1, "rev-vdW-DF2": 1.1, "RPBE": 1.1}, "layer 3": {"r²SCAN+rVV10": 0.39, "PBEsol": 0.4, "rev-vdW-DF2": 0.36, "RPBE": 0.38}}, "agreement_on_the_sign": {"layer 1": "all 4 methods agree", "layer 2": "all 4 methods agree", "layer 3": "all 4 methods agree"}, "first_layer's_change_of_the_surface_energy_J_per_m2": {"r²SCAN+rVV10": -0.67, "PBEsol": -0.53, "rev-vdW-DF2": -0.66, "RPBE": -0.65}, "first_layer's_binding_against_free_atoms_eV": {"r²SCAN+rVV10": 8.93, "PBEsol": 9.75, "rev-vdW-DF2": 9.08, "RPBE": 7.96, "r²SCAN+rVV10 in VASP": 8.86}, "first_layer_buried_under_the_substrate's_top_layer_over_lying_on_it_eV": {"r²SCAN+rVV10": -0.68, "PBEsol": -0.37, "rev-vdW-DF2": -0.31, "RPBE": -0.38, "r²SCAN+rVV10 in VASP": -0.67}, "free_atom's_unpaired_electrons": {"r²SCAN+rVV10": 4.0, "PBEsol": 4.0, "rev-vdW-DF2": 4.0, "RPBE": 4.0, "r²SCAN+rVV10 in VASP": 4.0}, "bulk_metal_cohesive_energy_eV": {"r²SCAN+rVV10": 8.56, "PBEsol": 9.46, "rev-vdW-DF2": 8.71, "RPBE": 7.59}, "in_r²SCAN+rVV10": {"surface_cell_ang": [[2.975, 0.0], [0.0, 2.975]], "bulk_metal": "hcp, with a = 2.731 Å and c = 4.309 Å", "principal_strains_of_the_layers_percent": {"against bcc (100) at the same volume per atom": [-1.8, -1.8]}, "clean_slab": {"work_function_eV": 3.85}, "with 1 layer": {"neighbours_beneath_from_the_first_layer_up": ["4 V at 2.46 Å and 1 V at 2.87 Å, and straight above V at a depth of 2.87 Å"], "bader_charges_from_the_first_layer_up_e": [-0.94], "Hirshfeld_moments_from_the_first_layer_up_muB": [0.0], "top_layer's_d_band_centre_within_-10_to_8_eV_of_the_Fermi_level_eV": -1.34, "work_function_eV": 4.36, "atoms_ang": ["V 0.000 0.000 2.000", "V 1.488 1.488 3.488", "V 0.000 0.000 4.962", "V 1.488 1.488 6.480", "V -0.003 0.000 7.950", "V 1.480 1.488 9.431", "V -0.012 0.000 10.941", "V 1.473 1.488 12.423", "V -0.017 0.000 13.833", "V 1.469 1.488 15.429", "Os 2.956 2.975 16.701"]}, "with 2 layers": {"neighbours_beneath_from_the_first_layer_up": ["4 V at 2.62 Å and 1 V at 2.96 Å, and straight above V at a depth of 2.96 Å", "4 Os at 2.60 Å, and straight above V at a depth of 3.09 Å"], "bader_charges_from_the_first_layer_up_e": [-0.63, -0.1], "Hirshfeld_moments_from_the_first_layer_up_muB": [0.12, 0.74], "top_layer's_d_band_centre_within_-10_to_8_eV_of_the_Fermi_level_eV": -1.47, "work_function_eV": 5.28, "atoms_ang": ["V 0.000 0.000 2.000", "V 1.488 1.488 3.488", "V 0.010 0.000 4.964", "V 1.512 1.488 6.479", "V 0.034 0.000 7.952", "V 1.527 1.488 9.444", "V 0.043 0.000 10.925", "V 1.533 1.488 12.417", "V 0.046 0.000 13.928", "V 1.534 1.488 15.323", "Os 3.019 2.975 16.887", "Os 4.507 4.463 18.415"]}, "with 3 layers": {"neighbours_beneath_from_the_first_layer_up": ["4 V at 2.52 Å and 1 V at 2.92 Å, and straight above V at a depth of 2.92 Å", "4 Os at 2.85 Å and 1 V at 3.31 Å, and straight above V at a depth of 3.31 Å", "4 Os at 2.57 Å, and straight above Os at a depth of 3.40 Å"], "bader_charges_from_the_first_layer_up_e": [-0.87, 0.02, -0.03], "Hirshfeld_moments_from_the_first_layer_up_muB": [0.02, 0.11, 0.78], "top_layer's_d_band_centre_within_-10_to_8_eV_of_the_Fermi_level_eV": -1.53, "work_function_eV": 5.1, "atoms_ang": ["V 0.000 0.000 2.000", "V 1.488 1.488 3.488", "V -0.004 0.000 4.961", "V 1.478 1.488 6.480", "V -0.016 0.000 7.951", "V 1.465 1.488 9.432", "V -0.029 0.000 10.934", "V 1.454 1.488 12.414", "V -0.036 0.000 13.868", "V 1.450 1.488 15.401", "Os 2.938 2.975 16.783", "Os 4.424 4.463 18.711", "Os 5.912 5.950 20.183"]}, "with the buried layer": {"top_atoms_ang": ["V 1.474 1.488 12.410", "V -0.014 0.000 13.882", "Os 1.473 1.488 15.420", "V 2.961 2.975 16.902"]}}, "notes_on_the_results": {"doubts": ["The clean slab is magnetic in r²SCAN+rVV10 and RPBE, which may be an artefact, and the energies there include whatever of that magnetism the metal quenches."]}, "run_times": ["r²SCAN+rVV10 relaxation of a bulk metal in our DFT code, 2 runs (1 to 2 atoms): 10 to 18 s each on 8 vCPUs (AMD EPYC).", "r²SCAN+rVV10 relaxation of a clean slab in our DFT code (10 atoms): 377 s on 16 vCPUs (AMD EPYC).", "r²SCAN+rVV10 relaxation of whole layers, with the search for lower states, in our DFT code, 4 runs (11 to 13 atoms): 630 to 887 s each on 8 vCPUs (AMD EPYC).", "r²SCAN+rVV10 relaxation of whole layers from a shifted start, with no symmetry, in our DFT code, 8 runs (11 to 13 atoms): 301 to 455 s each on 8 vCPUs (AMD EPYC).", "PBEsol relaxation of a bulk metal in our DFT code, 2 runs (1 to 2 atoms): 9 to 11 s each on 8 vCPUs (AMD EPYC).", "PBEsol relaxation of a clean slab in our DFT code (10 atoms): 21 s on 16 vCPUs (AMD EPYC).", "PBEsol relaxation of whole layers, with the search for lower states, in our DFT code, 4 runs (11 to 13 atoms): 231 to 357 s each on 8 vCPUs (AMD EPYC).", "PBEsol relaxation of whole layers from a shifted start, with no symmetry, in our DFT code, 4 runs (11 to 13 atoms): 71 to 473 s each on 8 vCPUs (AMD EPYC).", "rev-vdW-DF2 relaxation of a bulk metal in our DFT code, 2 runs (1 to 2 atoms): 11 to 17 s each on 8 vCPUs (AMD EPYC).", "rev-vdW-DF2 relaxation of a clean slab in our DFT code (10 atoms): 24 s on 16 vCPUs (AMD EPYC).", "rev-vdW-DF2 relaxation of whole layers, with the search for lower states, in our DFT code, 4 runs (11 to 13 atoms): 132 to 265 s each on 8 vCPUs (AMD EPYC).", "rev-vdW-DF2 relaxation of whole layers from a shifted start, with no symmetry, in our DFT code, 4 runs (11 to 13 atoms): 130 to 565 s each on 8 vCPUs (AMD EPYC).", "RPBE relaxation of a bulk metal in our DFT code, 2 runs (1 to 2 atoms): 9 to 10 s each on 8 vCPUs (AMD EPYC).", "RPBE relaxation of a clean slab in our DFT code (10 atoms): 34 s on 16 vCPUs (AMD EPYC).", "RPBE relaxation of whole layers, with the search for lower states, in our DFT code, 4 runs (11 to 13 atoms): 326 to 562 s each on 8 vCPUs (AMD EPYC).", "RPBE relaxation of whole layers from a shifted start, with no symmetry, in our DFT code, 4 runs (11 to 13 atoms): 185 to 252 s each on 8 vCPUs (AMD EPYC).", "r²SCAN+rVV10 single point of a clean slab, with the search for lower states, in our DFT code (10 atoms): 195 s on 16 vCPUs (AMD EPYC).", "r²SCAN+rVV10 states of a free atom in our DFT code (1 atoms): 363 s on 8 vCPUs (AMD EPYC).", "PBEsol single point of a clean slab, with the search for lower states, in our DFT code (10 atoms): 49 s on 16 vCPUs (AMD EPYC).", "PBEsol states of a free atom in our DFT code (1 atoms): 23 s on 8 vCPUs (AMD EPYC).", "rev-vdW-DF2 single point of a clean slab, with the search for lower states, in our DFT code (10 atoms): 58 s on 16 vCPUs (AMD EPYC).", "rev-vdW-DF2 states of a free atom in our DFT code (1 atoms): 43 s on 8 vCPUs (AMD EPYC).", "RPBE single point of a clean slab, with the search for lower states, in our DFT code (10 atoms): 94 s on 16 vCPUs (AMD EPYC).", "RPBE states of a free atom in our DFT code (1 atoms): 55 s on 8 vCPUs (AMD EPYC)."]}